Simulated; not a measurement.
{"formula": "Pd19Ge12", "space_group": "C2", "property": "orbital make-up of the electronic states", "method": {"name": "r²SCAN, with Löwdin's projections of the states", "program": "our DFT code", "known_error": "In our tests on 61 crystals, our DFT code and VASP agreed within 0.05 eV on a centre and 1 point on a share nine times in ten, but another choice of orbitals often changes a share by 10 to 60% of itself, and typically moves a centre by 0.1 eV, or by 0.3 for an early metal's d and 0.7 for a metal's p."}, "notes": ["Our DFT code projects the states on free atoms' orbitals, made orthogonal by Löwdin's method, and our own script averages over energy, so counts and shares are approximate.", "A shell's centre is the mean energy of the middle 80% of its filled states, over all its element's atoms, and its marks are the means around their 10% and 90% points. Its count includes its share of the bonds, so a formally empty shell has one too.", "Energies are from the Fermi level, and states are counted down to −12 eV, or −17 for Ge 4s and Ge 4p. A shell may have gaps between its marks, so its centre is a mean and needn't be a level. Weight in a distant band can pull a mark far out, and the centre too.", "Densities of states are of both spins, and are converged to about 5%, except beside narrow peaks and in dips. Those at the Fermi level are averaged over about 0.1 eV, so beside a steep edge they take in its tail.", "The rest of the states lies in shells that aren't named, such as most elements' outer s, or in no orbital, as between the atoms. Most metals' empty p shells aren't projected on, so their neighbours' counts and shares take in part of that weight."], "values": {"filled_shells": {"Pd 4d": {"electrons_per_atom": 9.3, "centre_eV": -3.54, "lower_mark_eV": -5.5, "upper_mark_eV": -1.8}, "Ge 4s": {"electrons_per_atom": 1.5, "centre_eV": -9.21, "lower_mark_eV": -10.7, "upper_mark_eV": -2.7}, "Ge 4p": {"electrons_per_atom": 2.7, "centre_eV": -3.99, "lower_mark_eV": -6.3, "upper_mark_eV": -0.7}}, "states_at_the_fermi_level_per_eV_per_atom": 0.32, "mean_states_per_eV_per_atom_in_ranges_from_the_fermi_level": {"−1.5 to 0 eV": 0.42, "−0.3 to 0 eV": 0.36, "0 to 0.3 eV": 0.3, "0 to 1.5 eV": 0.33}, "shares_at_the_fermi_level_percent": {"Ge 4p": 44, "Pd 4d": 41, "Ge 4s": 7, "the rest": 8}, "states_at_the_fermi_level_per_eV_per_atom_of_its_element": {"Pd 4d": 0.22, "Ge 4s": 0.06, "Ge 4p": 0.36}}, "structure": {"cell": {"a": 12.213, "b": 7.033, "c": 11.445, "beta": 91.47}, "sites": [["Pd", "2a", 0, 0, 0], ["Pd", "4c", 0.0091, 0.624, 0.6287], ["Pd", "4c", 0.0113, 0.2862, 0.7928], ["Pd", "4c", 0.0531, 0.6492, 0.8853], ["Pd", "4c", 0.1316, 0.1058, 0.3721], ["Pd", "4c", 0.1385, 0.103, 0.6262], ["Pd", "4c", 0.1667, 0.769, 0.2515], ["Pd", "4c", 0.1796, 0.4593, 0.4959], ["Pd", "4c", 0.1937, 0.0282, 0.875], ["Pd", "4c", 0.2, 0.1405, 0.1222], ["Ge", "2a", 0, 0.3519, 0], ["Ge", "2b", 0, 0.2802, 0.5], ["Ge", "4c", 0.0145, 0.9367, 0.764], ["Ge", "4c", 0.1379, 0.8063, 0.4974], ["Ge", "4c", 0.1722, 0.4801, 0.7331], ["Ge", "4c", 0.1732, 0.417, 0.2676], ["Ge", "4c", 0.1817, 0.7872, 0.0333]], "relaxed_in": "r²SCAN", "starting_structure": "a guess, made by putting other elements into another crystal's structure, and relaxing or resizing it with learned potentials"}, "ground_state": {"method": "r²SCAN", "program": "our DFT code", "energy_above_hull_meV_per_atom": 72, "magnetic_order": "none"}, "notes_on_the_results": {"notes": ["Within 1.5 eV of the Fermi level the density of states, per eV and atom and averaged over about 0.1 eV, is highest (0.60) at the lower end of that range. Within 1.5 eV of the Fermi level it is lowest (0.26) at +0.35 eV."]}, "run_times": {"this_property": ["Our DFT code, r²SCAN single point with density of states (31 atoms, 108 k-points, 726-point k-mesh for the density of states): 15 min on 16 vCPUs (Intel Xeon)."]}}